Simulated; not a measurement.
{"formula": "ZrV4Mo5", "space_group": "P4/mmm", "property": "Bader charges", "method": {"name": "r²SCAN, with Bader's analysis of the density", "program": "our DFT code", "known_error": "In our tests on over 100 crystals, our DFT code's and VASP's mean charges of an element differed by 0.01 e in the median, and by about 0.3 e at most, in perchlorates, where our DFT code's match a calculation with all the electrons."}, "notes": ["Sites are numbered by element in the order of the structure's list, and are given only where an element's atoms differ by 0.05 e or more.", "A Bader charge is not an oxidation state: in a salt it's usually smaller, and in an alloy it also counts how the atoms share the space.", "Our own script averages the atoms' charges, and gives any maximum of the density on a bond between two like atoms of a non-metal or metalloid to those atoms.", "Electrons between the atoms, as in an electride, count as an atom's unless the density has a maximum there."], "values": {"mean_charges_e": {"Zr": 0.98, "V": 0.64, "Mo": -0.71}, "charges_of_unlike_sites_e": {"Mo1": -0.63, "Mo2": -0.84, "Mo3": -0.61}, "mean_basin_volumes_Å3": {"Zr": 14.5, "V": 10.9, "Mo": 18.6}}, "structure": {"cell": {"a": 3.094, "c": 15.793}, "sites": [["Zr", "1a", 0, 0, 0], ["V", "2g", 0, 0, 0.2102], ["V", "2g", 0, 0, 0.4041], ["Mo", "1d", 0.5, 0.5, 0.5], ["Mo", "2h", 0.5, 0.5, 0.1181], ["Mo", "2h", 0.5, 0.5, 0.3082]], "relaxed_in": "r²SCAN", "starting_structure": "a guess, made by putting other elements into a known structure and scaling its cell"}, "ground_state": {"method": "r²SCAN", "program": "our DFT code", "energy_above_hull_meV_per_atom": 81, "magnetic_order": "none"}, "run_times": {"this_property": ["Our DFT code, r²SCAN single point with Bader charges (10 atoms, 576 k-points): 32 s on 4 vCPUs (AMD EPYC)."]}}